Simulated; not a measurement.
{"series": "Ru clusters on Cu(111)", "what_changes": "the number of atoms", "about": "These values are gathered from the members' own records, and the series may have further members that aren't given here. A pair of members is compared in the methods that have both. The methods disagree on it if two put it in opposite orders, each by more than any stated margin, and it's otherwise too close to tell if one is within that margin. Signs are counted likewise. A percentage is null where the mean size is within the margin. Agreement between methods doesn't show that they're right.", "quantities": [{"quantity": "binding of the last atom, against a lone adatom, in eV", "methods_and_checks": ["Slab DFT in our DFT code, on the lowest flat and heaped clusters that a search with learned potentials and DFT found. Each semilocal method relaxed those, and any hybrid's or VASP's values are single points. A positive binding is a gain. One that breaks or much stretches a bond of the slab counts as reacted, and is used only where no other was found, or where most clusters react. A cluster is heaped if an atom sits on top of others, or stands over 1.2 Å above one and clearly further from the slab, so an upright one counts. Any other is called flat, and can be tilted, puckered or even three-dimensional. Either may be a saddle. This method missed our own marks against measurements. In r²SCAN+rVV10, dimers' binding on metals had a median error of 47% (0.09 eV; always guessing the measured median gives 34%), too strong in 6 of 14, with the right sign in 10 of 11 changes over 0.1 eV. Lone atoms' binding, nearly all on metals, had a median error of 26% (0.53 eV; always guessing the measured median gives 15%), too strong in 21 of 26, with the right sign in 48 of 62 changes over 0.1 eV. Whether the flat cluster of six is the lower gave the observed wetting in 50 of 59 pairs, and wrongly said 'wets' in 9 and 'does not wet' in 0, while guessing that metals alone are wetted gets 50. No nitride, silica or passivated face was among these. The search can miss a form's lowest cluster, and the slab, its mesh or a sheet's cell can be too small. A search of twice the effort from another seed, on 25 random pairs whose surface mostly stays intact, ended over 0.1 eV lower for 8 of 129 structures and as much higher for 1 (by at most 1.2 eV, or 11% of that one's binding against free atoms). It found 6 forms that the first hadn't, and missed 3. With a denser mesh (and a metal one layer thicker) or a wider sheet, the binding per atom of 12 clusters of four against free atoms moved by at most 0.09 eV (2%). Heaped less flat moved by at most 0.11 eV (10% of its mean size), but for one case whose new search missed the lowest heap, by 2.0 eV."], "members": [{"member": "2 atoms", "r²SCAN+rVV10": 1.36, "RPBE": 1.67, "PBEsol": 2.09}, {"member": "3 atoms", "r²SCAN+rVV10": 1.83, "RPBE": 1.85, "PBEsol": 2.25}, {"member": "4 atoms", "r²SCAN+rVV10": 2.08, "RPBE": 2.41, "PBEsol": 3.02}, {"member": "5 atoms", "note": "Its own record lists doubts.", "r²SCAN+rVV10": 1.22, "RPBE": 1.35, "PBEsol": 1.7}, {"member": "6 atoms", "note": "Its own record lists doubts.", "r²SCAN+rVV10": 2.06, "RPBE": 2.33, "PBEsol": 2.93}], "agreement": {"margin": 0.05, "all methods": {"on_each_member's_sign": {"agree": 5, "disagree": 0}, "on_each_pair's_order": {"agree": 9, "disagree": 0, "too_close_to_tell": 1}}, "RPBE against r²SCAN+rVV10": {"on_each_member's_sign": {"agree": 5, "disagree": 0}, "on_each_pair's_order": {"agree": 9, "disagree": 0, "too_close_to_tell": 1}, "mean_difference": 0.212, "mean_absolute_difference_as_percent_of_the_mean_size": 12.4, "mean_absolute_difference_in_changes_between_members_as_percent_of_their_mean_size": 33.1}, "PBEsol against r²SCAN+rVV10": {"on_each_member's_sign": {"agree": 5, "disagree": 0}, "on_each_pair's_order": {"agree": 9, "disagree": 0, "too_close_to_tell": 1}, "mean_difference": 0.688, "mean_absolute_difference_as_percent_of_the_mean_size": 40.2, "mean_absolute_difference_in_changes_between_members_as_percent_of_their_mean_size": 59.1}}}, {"quantity": "energy per atom over the bulk metal, in eV", "methods_and_checks": ["Slab DFT in our DFT code, on the lowest flat and heaped clusters that a search with learned potentials and DFT found. Each semilocal method relaxed those, and any hybrid's or VASP's values are single points. A positive binding is a gain. One that breaks or much stretches a bond of the slab counts as reacted, and is used only where no other was found, or where most clusters react. A cluster is heaped if an atom sits on top of others, or stands over 1.2 Å above one and clearly further from the slab, so an upright one counts. Any other is called flat, and can be tilted, puckered or even three-dimensional. Either may be a saddle. This method missed our own marks against measurements. In r²SCAN+rVV10, dimers' binding on metals had a median error of 47% (0.09 eV; always guessing the measured median gives 34%), too strong in 6 of 14, with the right sign in 10 of 11 changes over 0.1 eV. Lone atoms' binding, nearly all on metals, had a median error of 26% (0.53 eV; always guessing the measured median gives 15%), too strong in 21 of 26, with the right sign in 48 of 62 changes over 0.1 eV. Whether the flat cluster of six is the lower gave the observed wetting in 50 of 59 pairs, and wrongly said 'wets' in 9 and 'does not wet' in 0, while guessing that metals alone are wetted gets 50. No nitride, silica or passivated face was among these. The search can miss a form's lowest cluster, and the slab, its mesh or a sheet's cell can be too small. A search of twice the effort from another seed, on 25 random pairs whose surface mostly stays intact, ended over 0.1 eV lower for 8 of 129 structures and as much higher for 1 (by at most 1.2 eV, or 11% of that one's binding against free atoms). It found 6 forms that the first hadn't, and missed 3. With a denser mesh (and a metal one layer thicker) or a wider sheet, the binding per atom of 12 clusters of four against free atoms moved by at most 0.09 eV (2%). Heaped less flat moved by at most 0.11 eV (10% of its mean size), but for one case whose new search missed the lowest heap, by 2.0 eV."], "members": [{"member": "2 atoms", "r²SCAN+rVV10": 2.54, "RPBE": 2.41, "PBEsol": 2.85}, {"member": "3 atoms", "r²SCAN+rVV10": 2.15, "RPBE": 2.07, "PBEsol": 2.45}, {"member": "4 atoms", "r²SCAN+rVV10": 1.9, "RPBE": 1.76, "PBEsol": 2.06}, {"member": "5 atoms", "note": "Its own record lists doubts.", "r²SCAN+rVV10": 1.92, "RPBE": 1.79, "PBEsol": 2.09}, {"member": "6 atoms", "note": "Its own record lists doubts.", "r²SCAN+rVV10": 1.79, "RPBE": 1.64, "PBEsol": 1.9}], "agreement": {"margin": 0.04, "all methods": {"on_each_member's_sign": {"agree": 5, "disagree": 0}, "on_each_pair's_order": {"agree": 9, "disagree": 0, "too_close_to_tell": 1}}, "RPBE against r²SCAN+rVV10": {"on_each_member's_sign": {"agree": 5, "disagree": 0}, "on_each_pair's_order": {"agree": 9, "disagree": 0, "too_close_to_tell": 1}, "mean_difference": -0.126, "mean_absolute_difference_as_percent_of_the_mean_size": 6.1, "mean_absolute_difference_in_changes_between_members_as_percent_of_their_mean_size": 8.6}, "PBEsol against r²SCAN+rVV10": {"on_each_member's_sign": {"agree": 5, "disagree": 0}, "on_each_pair's_order": {"agree": 9, "disagree": 0, "too_close_to_tell": 1}, "mean_difference": 0.21, "mean_absolute_difference_as_percent_of_the_mean_size": 10.2, "mean_absolute_difference_in_changes_between_members_as_percent_of_their_mean_size": 30.9}}}, {"quantity": "heaped less flat, for the whole cluster (positive if flat is lower), in eV", "methods_and_checks": ["Slab DFT in our DFT code, on the lowest flat and heaped clusters that a search with learned potentials and DFT found. Each semilocal method relaxed those, and any hybrid's or VASP's values are single points. A positive binding is a gain. One that breaks or much stretches a bond of the slab counts as reacted, and is used only where no other was found, or where most clusters react. A cluster is heaped if an atom sits on top of others, or stands over 1.2 Å above one and clearly further from the slab, so an upright one counts. Any other is called flat, and can be tilted, puckered or even three-dimensional. Either may be a saddle. This method missed our own marks against measurements. In r²SCAN+rVV10, dimers' binding on metals had a median error of 47% (0.09 eV; always guessing the measured median gives 34%), too strong in 6 of 14, with the right sign in 10 of 11 changes over 0.1 eV. Lone atoms' binding, nearly all on metals, had a median error of 26% (0.53 eV; always guessing the measured median gives 15%), too strong in 21 of 26, with the right sign in 48 of 62 changes over 0.1 eV. Whether the flat cluster of six is the lower gave the observed wetting in 50 of 59 pairs, and wrongly said 'wets' in 9 and 'does not wet' in 0, while guessing that metals alone are wetted gets 50. No nitride, silica or passivated face was among these. The search can miss a form's lowest cluster, and the slab, its mesh or a sheet's cell can be too small. A search of twice the effort from another seed, on 25 random pairs whose surface mostly stays intact, ended over 0.1 eV lower for 8 of 129 structures and as much higher for 1 (by at most 1.2 eV, or 11% of that one's binding against free atoms). It found 6 forms that the first hadn't, and missed 3. With a denser mesh (and a metal one layer thicker) or a wider sheet, the binding per atom of 12 clusters of four against free atoms moved by at most 0.09 eV (2%). Heaped less flat moved by at most 0.11 eV (10% of its mean size), but for one case whose new search missed the lowest heap, by 2.0 eV."], "members": [{"member": "4 atoms", "r²SCAN+rVV10": 1.75, "RPBE": 1.77}, {"member": "5 atoms", "note": "Its own record lists doubts.", "r²SCAN+rVV10": 0.3, "RPBE": -0.07, "PBEsol": -0.12}, {"member": "6 atoms", "note": "Its own record lists doubts.", "r²SCAN+rVV10": 0.46, "RPBE": 0.85, "PBEsol": 1.11}], "agreement": {"margin": 0.05, "all methods": {"on_each_member's_sign": {"agree": 2, "disagree": 1}, "on_each_pair's_order": {"agree": 3, "disagree": 0}}, "RPBE against r²SCAN+rVV10": {"on_each_member's_sign": {"agree": 2, "disagree": 1}, "on_each_pair's_order": {"agree": 3, "disagree": 0}, "mean_difference": 0.0133, "mean_absolute_difference_as_percent_of_the_mean_size": 31.1, "mean_absolute_difference_in_changes_between_members_as_percent_of_their_mean_size": 52.4}, "PBEsol against r²SCAN+rVV10": {"on_each_member's_sign": {"agree": 1, "disagree": 1}, "on_each_pair's_order": {"agree": 1, "disagree": 0}, "mean_difference": 0.115, "mean_absolute_difference_as_percent_of_the_mean_size": 140.8, "mean_absolute_difference_in_changes_between_members_as_percent_of_their_mean_size": 668.7}}}]}